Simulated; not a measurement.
{"formula": "Sc2Ir3Ga", "space_group": "P-3m1", "property": "plasma frequency and Fermi velocity", "method": {"name": "r²SCAN", "program": "The DFT code and BoltzTraP2 26.3.1", "known_error": "In our tests on 28 metals, its plasma frequencies missed the measured ones by 13% in the median and were mostly too high, most of all in the magnets Fe and FeSn, at 1.7 and 2.6 times the measured."}, "notes": ["BoltzTraP2 interpolated the bands from 6341 irreducible k-points. The sums over the Fermi surface are at 300 K, without spin–orbit coupling. The plasma frequency is Drude's, unscreened. All electrons are taken to have one mean free path λ, which isn't calculated. Correlations that make electrons heavier are left out."], "caution": "Some of these results are doubtful; see the notes after them.", "values": {"plasma_frequency_eV": 1.12, "rms_fermi_velocity_1e5_m_per_s": 4.37, "resistivity_times_mean_free_path_1e-16_ohm_m2": 185, "lowest_plasma_frequency_eV": 1.07, "highest_plasma_frequency_eV": 1.14, "resistivity_times_mean_free_path_along_best_axis_1e-16_ohm_m2": 183, "resistivity_times_mean_free_path_along_worst_axis_1e-16_ohm_m2": 188}, "structure": {"cell": {"a": 4.443, "c": 10.894}, "sites": [["Sc", "1a", 0, 0, 0], ["Sc", "1b", 0, 0, 0.5], ["Sc", "2d", "1/3", "2/3", 0.1742], ["Ir", "2c", 0, 0, 0.2536], ["Ir", "2d", "1/3", "2/3", 0.419], ["Ir", "2d", "1/3", "2/3", 0.9138], ["Ga", "2d", "1/3", "2/3", 0.6643]], "relaxed_in": "r²SCAN", "starting_structure": "a guess, made by putting other elements into another crystal's structure, and relaxing or resizing it with learned potentials"}, "ground_state": {"method": "r²SCAN", "program": "dft", "energy_above_hull_meV_per_atom": 12, "magnetic_order": "none"}, "notes_on_the_results": {"notes": ["The plasma frequency is 1.14 eV in the ab plane and 1.07 along c, with a root mean square of 1.12. On their own k-mesh, these sums have 0.039 states per eV and atom at the Fermi level.", "The resistivity times λ is 183 × 10⁻¹⁶ Ω m² in the ab plane and 188 along c, with a harmonic mean of 185.", "In this method it has few carriers, whose number rests on a slight overlap of the bands, so these figures are only rough.", "The remaining notes are on the crystal's structure and ground state.", "The ground state's bands, in r²SCAN, touch or overlap only slightly, and that functional can close a real gap."]}, "run_times": {"this_property": ["r²SCAN single point with band energies (12 atoms, 243 k-points, bands at 60 k-points): 20 s on 4 vCPUs (AMD EPYC).", "r²SCAN single point with band energies, 16 runs (12 atoms, 243 k-points): from 9 s (bands at 119 k-points) to 34 s (bands at 1,057 k-points) on 16 vCPUs (AMD EPYC), summing to 6.5 min.", "BoltzTraP2, band interpolation and Boltzmann transport, 5 runs (12 atoms): from 3 s (6 bands, 60 irreducible k-points) to 29 s (6 bands, 2,234 irreducible k-points) on 4 vCPUs (Intel Xeon), summing to 46 s.", "BoltzTraP2, band interpolation and Boltzmann transport (12 atoms, 6 bands, 6,341 irreducible k-points): 3.6 min on 32 vCPUs (AMD EPYC).", "Together these used 3.7 vCPU-hours."]}}